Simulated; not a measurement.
{"series": "added HX (5.7 per nm², or 1/2 for each (1×1) cell of the unreconstructed face), on GaN(0001), with OH on three in four of the top Ga atoms and H₂O on the rest", "what_changes": "the halogen X", "about": "These values are gathered from the members' own records, and the series may have further members that aren't given here. A pair of members is compared in the methods that have both. The methods disagree on it if two put it in opposite orders, each by more than any stated margin, and it's otherwise too close to tell if one is within that margin. Signs are counted likewise. A percentage is null where the mean size is within the margin. Agreement between methods doesn't show that they're right.", "quantities": [{"quantity": "the mean energy of HX(g) → HX(surface, split or whole), in eV", "methods_and_checks": ["r²SCAN+rVV10, on the lowest structures that a search on learned potentials and DFT's relaxations found. A mean or a change counts from the starting surface. RPBE, rev-vdW-DF2 and HSE06 are single points on the r²SCAN+rVV10 structures and lattice, and of those only rev-vdW-DF2 has dispersion. The cell keeps the untreated lattice, so a modified layer can be strained. Energies have no zero-point, thermal or spin–orbit terms, and none is a barrier. These values haven't been checked against measurements. "], "members": [{"member": "F", "note": "Back bonds broken in the cell: 7. Added atoms that lie beneath a neighbour, other than H on N, O or a halogen: 0. Atoms other than H, N, O, S and halogens that lie over 1.2 Å from the starting places that they best match: 2 Ga (up to 4.9 Å; 2 lifted by over 1.5 Å, and at most 3.0). Still whole: 0 of the 6 HF. New bonds to the starting surface's terminal groups aren't counted, though those can take part. Formed, and still on the surface: 1 NH₃ (1 bonded to an atom of the surface). Its own record lists a doubt.", "r²SCAN+rVV10": -1.33, "RPBE": -0.95, "rev-vdW-DF2": -1.14, "HSE06": -1.15}, {"member": "Cl", "note": "Back bonds broken in the cell: 7. Added atoms that lie beneath a neighbour, other than H on N, O or a halogen: 0. Atoms other than H, N, O, S and halogens that lie over 1.2 Å from the starting places that they best match: 2 Ga (up to 4.8 Å; 2 lifted by over 1.5 Å, and at most 3.0). Still whole: 0 of the 6 HCl. New bonds to the starting surface's terminal groups aren't counted, though those can take part. Formed, and still on the surface: 1 NH₃ (1 bonded to an atom of the surface). Its own record lists a doubt.", "r²SCAN+rVV10": -1.47, "RPBE": -0.88, "rev-vdW-DF2": -1.28, "HSE06": -1.23}], "agreement": {"margin": 0.03, "all methods": {"on_each_member's_sign": {"agree": 2, "disagree": 0}, "on_each_pair's_order": {"agree": 0, "disagree": 1}}, "RPBE against r²SCAN+rVV10": {"on_each_member's_sign": {"agree": 2, "disagree": 0}, "on_each_pair's_order": {"agree": 0, "disagree": 1}, "mean_difference": 0.485, "mean_absolute_difference_as_percent_of_the_mean_size": 34.6, "mean_absolute_difference_in_changes_between_members_as_percent_of_their_mean_size": 150.0}, "rev-vdW-DF2 against r²SCAN+rVV10": {"on_each_member's_sign": {"agree": 2, "disagree": 0}, "on_each_pair's_order": {"agree": 1, "disagree": 0}, "mean_difference": 0.19, "mean_absolute_difference_as_percent_of_the_mean_size": 13.6, "mean_absolute_difference_in_changes_between_members_as_percent_of_their_mean_size": 0.0}, "HSE06 against r²SCAN+rVV10": {"on_each_member's_sign": {"agree": 2, "disagree": 0}, "on_each_pair's_order": {"agree": 1, "disagree": 0}, "mean_difference": 0.21, "mean_absolute_difference_as_percent_of_the_mean_size": 15.0, "mean_absolute_difference_in_changes_between_members_as_percent_of_their_mean_size": 42.9}}}, {"quantity": "the rise of the vacuum level over the slab's inside, in eV", "methods_and_checks": ["r²SCAN+rVV10, on the lowest structures that a search on learned potentials and DFT's relaxations found. A mean or a change counts from the starting surface. RPBE, rev-vdW-DF2 and HSE06 are single points on the r²SCAN+rVV10 structures and lattice, and of those only rev-vdW-DF2 has dispersion. The cell keeps the untreated lattice, so a modified layer can be strained. Energies have no zero-point, thermal or spin–orbit terms, and none is a barrier. These values haven't been checked against measurements. A rebuilt layer's shift of levels depends on the structure that its search ended in, which all the methods share. In 76 such layers a second search moved it by a mean 22% (0.24 eV) in r²SCAN+rVV10, and by up to 2 eV, with a change of sign. It moved 78 plain overlayers' shifts by a mean 4%, and seven of those by 0.05 to 0.5 eV."], "members": [{"member": "F", "note": "Its own record lists a doubt.", "RPBE": 0.79, "rev-vdW-DF2": 0.76, "HSE06": 0.85}, {"member": "Cl", "note": "Its own record lists a doubt.", "RPBE": 1.38, "rev-vdW-DF2": 1.31, "HSE06": 1.42}]}, {"quantity": "the energy to take off GaX₃(g), in eV", "methods_and_checks": ["r²SCAN+rVV10. Each value is one local removal from the lowest structure that a search found, with ligands from within 5 Å. What stays behind was only relaxed, so a value is an upper bound, and can jump by several eV between members with the atom that was within reach and how well its hole heals. All the methods share those structures, so their agreement doesn't make such a jump a trend in etching. None has been checked against a measurement. RPBE, rev-vdW-DF2 and HSE06 are single points on the r²SCAN+rVV10 structures and lattice, and of those only rev-vdW-DF2 has dispersion. The cell keeps the untreated lattice, so a modified layer can be strained. Energies have no zero-point, thermal or spin–orbit terms, and none is a barrier."], "members": [{"member": "F", "note": "Bonds cut: 4 Ga–O and 1 Ga–F. It had 2 of its 3 ligands, and took 1 from other atoms. Its own record lists a doubt.", "RPBE": 1.87, "rev-vdW-DF2": 2.84, "HSE06": 2.79}, {"member": "Cl", "note": "Bonds cut: 4 Ga–O and 1 Ga–Cl. It had 2 of its 3 ligands, and took 1 from other atoms. Its own record lists a doubt.", "RPBE": 1.36, "rev-vdW-DF2": 3.2, "HSE06": 2.77}]}, {"quantity": "the energy to take off NH₃(g), in eV", "methods_and_checks": ["r²SCAN+rVV10. Each value is one local removal from the lowest structure that a search found, with ligands from within 5 Å. What stays behind was only relaxed, so a value is an upper bound, and can jump by several eV between members with the atom that was within reach and how well its hole heals. All the methods share those structures, so their agreement doesn't make such a jump a trend in etching. None has been checked against a measurement. RPBE, rev-vdW-DF2 and HSE06 are single points on the r²SCAN+rVV10 structures and lattice, and of those only rev-vdW-DF2 has dispersion. The cell keeps the untreated lattice, so a modified layer can be strained. Energies have no zero-point, thermal or spin–orbit terms, and none is a barrier."], "members": [{"member": "F", "note": "Bonds cut: 1 Ga–N. It had 3 of its 3 ligands already. Its own record lists a doubt.", "RPBE": 0.9, "rev-vdW-DF2": 1.25, "HSE06": 1.14}, {"member": "Cl", "note": "Bonds cut: 1 Ga–N. It had 3 of its 3 ligands already. Its own record lists a doubt.", "RPBE": 0.91, "rev-vdW-DF2": 1.43, "HSE06": 1.27}]}]}